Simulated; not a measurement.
{"formula": "Mg2MnRh3", "space_group": "Cmmm", "property": "altermagnetism and spin splitting", "method": {"name": "r²SCAN", "program": "dft", "known_error": "Its classing of a given order agreed with a second analysis for all 137 antiferromagnets in our tests, so it is as sure as the calculated order and structure."}, "notes": ["The remaining notes are on the crystal's structure and ground state.", "r²SCAN can give a metal moments that are too large, or that the real one lacks, and can choose the wrong order."], "structure": {"cell": {"a": 4.34, "b": 13.004, "c": 6.117}, "sites": [["Mg", "2a", 0, 0, 0], ["Mg", "2d", 0, 0, 0.5], ["Mg", "4i", 0, 0.3338, 0], ["Mn", "4j", 0, 0.3339, 0.5], ["Rh", "4l", 0, 0.5, 0.2572], ["Rh", "8n", 0, 0.1692, 0.2577]], "relaxed_in": "r²SCAN", "starting_structure": "a guess, made by putting other elements into another crystal's structure, and relaxing or resizing it with learned potentials"}, "values": {"is_altermagnet": false, "largest_spin_moment_within_a_sphere_μB": 3.74}, "ground_state": {"method": "r²SCAN", "program": "dft", "energy_above_hull_meV_per_atom": 0, "magnetic_order": "antiferromagnetic"}, "notes_on_the_results": {"notes": ["In the calculated order, spins are parallel out to 3.08 Å, and opposed in all of the Mn–Mn pairs at 4.32 Å and in none at 4.34 Å. The real crystal's pattern can be another.", "It isn't an altermagnet, since a translation takes one spin's atoms to the other's, which makes the two spins' bands the same at every k-point. None of the orders that were searched is one."]}}